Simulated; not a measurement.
{"reaction": "HfH3Cl + SiH4 → HfH4 + SiH3Cl", "what": "Exchange of ligands in the gas: Cl on Hf changes places with H on the Si of SiH4.", "about": "One reaction of two uncharged molecules in the gas. The first is a precursor for atomic layer or chemical vapour deposition, a fragment of one or the product of its earlier exchanges, and the other a co-reactant, etchant, by-product or radical that it may meet. Such reactions run where doses overlap, and are only analogues of those on a surface. The reaction was listed by rule, so the same pair may react faster in another way, and its molecules may never have been made. Each is taken as a monomer, though some, such as BH3 and many of Al's, dimerise. Formulas show which atoms are joined, and no multiple bonds.", "method": {"program": "PySCF 2.15.1, in Gaussian basis sets with density fitting. Elements beyond Kr have scalar-relativistic core potentials, and lighter ones no relativity.", "search": "The learned potential OrbMol-v2 searched each molecule's shapes, conformers and spins. It sought the path from random guesses with the bonds half made, and by drawing the free molecules together, and followed each saddle down on both sides. Isomers of one complex are taken to interconvert freely.", "structures": "The lowest few forms of each molecule and the lowest path's saddles were relaxed in ωB97X-D3(BJ), in def2-TZVP with def2-SVP on C and H. So were that path's intermediates, and the reactants' complex and the deepest one where the potential binds them by over 34 kJ/mol, in one whole spin. That functional also gave the harmonic vibrations (by finite differences), the dipoles, the Mayer bond orders and the Hirshfeld charges, whose free atoms are spherical, spin-restricted Hartree–Fock ones.", "energies": "Single points on those structures in def2-TZVPD, with no counterpoise correction. ωB97M-V is the main method, and each molecule has the spin that is lowest in it. Open shells are unrestricted, and so is a singlet saddle, pair's complex or molecule with a partly filled d shell, where ωB97X-D3(BJ) finds that lower. Those states were tested for stability only in that functional, from which the others start. The d⁰ molecules of Cr, Ru and Os were tested too, unless a doubt says otherwise, but are taken as open shells only where all four functionals prefer that by 8 kJ/mol or more, since exact exchange favours it. Other singlet molecules are restricted and untested. r²SCAN has no exact exchange, and usually puts barriers too low. Spin–orbit coupling is left out, but for the levels of free O, OH and halogen atoms, which are from separate first-order PBE0 runs in our DFT code.", "CCSD(T)": "On restricted Hartree–Fock orbitals with a frozen core, in def2-TZVPP, plus MP2's change on going to def2-QZVPP. It isn't extrapolated to a complete basis. Transition metals' outer s and p shells, and the d shells of Ga to Br and In to I, are correlated in these valence bases with no counterpoise correction, which overbinds their saddles and complexes (by up to 26 kJ/mol, or 39%, in a few tests in MP2).", "thermal_terms": "Ideal gases at 1 bar, of rigid rotors with unscaled harmonic vibrations, each in one conformer. The entropy of modes under about 100 cm⁻¹ is damped by Grimme's formula. All the methods share these terms.", "rates": "Transition-state theory from the free reactants over each saddle, with Eckart's tunnelling. That is in series with their meeting, as hard spheres 5 Å across, and with the products' parting, by detailed balance with such a meeting (or for a single product, with its falling apart at kT/h). They're forward rates, in the limit of high pressure, with any complex in a steady state. An error of 10 kJ/mol changes one eightfold at 300 °C. The shared entropies' error can be tenfold too, and isn't in the spread."}, "known_errors": ["Against measurements on small molecules, ωB97M-V missed three of our five marks. Its reaction enthalpies are off by 7 kJ/mol on average (8%) in 27 cases with no transition metal, which passed, and by 20 (24%) in 14 with one, which missed. Its 16 rates of abstraction are off threefold on average, which passed. Its 12 other rates are off twentyfold, and their changes between like cases by 106%, which missed. The worst are its only two of transition metals: Ti(NMe2)4 with NH3 is ten million times too slow, for no known reason, and Fe(CO)4 with H2, which changes spin, 20,000 times too fast. Its 20 activation energies are off by 7 kJ/mol (42%), which missed. In that order CCSD(T), which lacks that Ti case, is off by 6%, 16%, elevenfold, eightfold and 21%. Four more cases have no calculated rate. Nearly all the rates are of silanes and germanes, and none is of Mo, W, Ru, Rh or Ir, nor of an exchange between centres, a silylation, an addition to an oxo or a transfer of O.", "In 47 random cases with a rate, most of them small, a separate search from other random starts gave one over ten times higher in 1 (2%), by 300,000 times, and over ten times lower in 2.", "DFT refines only the potential's lowest saddle for a stage, unless that fails. "], "molecules": {"HfH3Cl": {"spin": "singlet", "reacting_bonds": ["Hf–Cl 2.32 Å, order 1.15"], "charges_e": ["Hf +0.72"], "dipole_D": 0.52, "symmetry_number": 3}, "SiH4": {"spin": "singlet", "reacting_bonds": ["Si–H 1.48 Å, order 0.96"], "charges_e": ["Si +0.29"], "dipole_D": 0.0, "symmetry_number": 12}, "HfH4": {"spin": "singlet", "reacting_bonds": ["Hf–H 1.85 Å, order 0.96"], "charges_e": ["Hf +0.76"], "dipole_D": 0.01, "symmetry_number": 12}, "SiH3Cl": {"spin": "singlet", "reacting_bonds": ["Si–Cl 2.05 Å, order 1.13"], "charges_e": ["Si +0.34"], "dipole_D": 1.34, "symmetry_number": 3}}, "reaction_enthalpy_at_298_K_kJ_mol": {"ωB97M-V": 135.6, "PW6B95-D3(BJ)": 139.5, "PBE0-D3(BJ)": 137.9, "r²SCAN-D4": 142.9, "CCSD(T)": 143.4, "range": "7.8 kJ/mol, 6% of their mean size", "signs": "agree"}, "of_which_zero_point_kJ_mol": -2.7, "reaction_entropy_at_298_K_J_mol_K": -1.2, "ωB97M-V_reaction_free_energy_at_1_bar_kJ_mol": {"100 °C": 136.1, "200 °C": 136.2, "300 °C": 136.3, "400 °C": 136.4}, "paths": [{"whole_spin": "singlet", "tries": 64, "path": "The lowest found. A lower one may exist.", "stages": [{"no_barrier": "On the potential the free products can fall together into the reactants' complex with no barrier. ωB97X-D3(BJ) single points at 21 places on that approach, from +1 to -180 kJ/mol over those molecules in their lowest spins, show none over 4 kJ/mol, though one between two of them wouldn't show, and that functional and basis tend to bind more than ωB97M-V does."}], "lowest_complexes_found": [{"what": "the products' complex", "enthalpy_over_the_free_reactants_at_298_K_kJ_mol": {"ωB97M-V": 98.8, "PW6B95-D3(BJ)": 84.5, "PBE0-D3(BJ)": 79.6, "r²SCAN-D4": 87.6, "range": "19.2 kJ/mol, 22% of their mean size", "signs": "agree"}, "entropy_at_298_K_J_mol_K": -138.9, "parting": ["Hf–Cl 4.27 Å, order 0.04", "Si–H 3.59 Å, order 0.00"], "forming": ["Hf–H 1.85 Å, order 0.98", "Si–Cl 2.09 Å, order 1.13"], "other_bonds_between_the_two": ["Hf–Si 2.65 Å, order 0.56", "Hf–H 2.14 Å, order 0.24", "Hf–H 2.14 Å, order 0.24", "H–Si 1.75 Å, order 0.44"], "charge_on_the_first_reactants_atoms_e": -0.02}]}], "rates": {"no_saddle": "The methods enter only by the reaction's free energy, so their agreement says nothing of the rate's error.", "°C": [100, 200, 300, 400], "log10_rate_constant_cm3_per_molecule_and_s": {"ωB97M-V": [-28.5, -24.5, -21.8, -20.0], "PW6B95-D3(BJ)": [-29.1, -24.9, -22.2, -20.3], "PBE0-D3(BJ)": [-28.9, -24.7, -22.0, -20.1], "r²SCAN-D4": [-29.6, -25.3, -22.5, -20.5], "CCSD(T)": [-29.6, -25.3, -22.5, -20.6], "range": [1.1, 0.8, 0.7, 0.6]}, "ωB97M-V_log10_chance_per_collision": [-19.2, -15.2, -12.5, -10.7], "ωB97M-V_limited_at_300_°C_by": "the products' parting, so this is only a ceiling, and the need to line up can make the real rate far lower"}, "run_times": ["search over shapes, conformers and spins, with the learned potential OrbMol-v2, 4 runs (5 atoms): 12 to 21 s each on 4 vCPUs (AMD EPYC, Intel Xeon).", "ωB97X-D3(BJ) relaxations and vibrations, and single points in four functionals, in PySCF, 4 runs (5 atoms): 24 to 71 s each on 4 vCPUs (AMD EPYC).", "search for a reaction's path, with the learned potential OrbMol-v2 (10 atoms): 168 s on 16 vCPUs (AMD EPYC).", "ωB97X-D3(BJ) single points along a path, in PySCF (10 atoms): 83 s on 8 vCPUs (AMD EPYC).", "ωB97X-D3(BJ) relaxation of a complex, its vibrations, and single points in four functionals, in PySCF (10 atoms): 150 s on 8 vCPUs (AMD EPYC).", "CCSD(T) in a triple-zeta basis, and MP2 in that and a quadruple-zeta one, in PySCF, 4 runs (5 atoms): 18 to 83 s each on 4 vCPUs (AMD EPYC, Intel Xeon)."]}